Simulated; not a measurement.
{"formula": "Ta5GaSi2", "space_group": "I4/mcm", "property": "plasma frequency and Fermi velocity", "method": {"name": "r²SCAN", "program": "The DFT code and BoltzTraP2 26.3.1", "known_error": "In our tests on 28 metals, its plasma frequencies missed the measured ones by 13% in the median and were mostly too high, most of all in the magnets Fe and FeSn, at 1.7 and 2.6 times the measured."}, "notes": ["BoltzTraP2 interpolated the bands from 1352 irreducible k-points. The sums over the Fermi surface are at 300 K, without spin–orbit coupling. The plasma frequency is Drude's, unscreened. All electrons are taken to have one mean free path λ, which isn't calculated. Correlations that make electrons heavier are left out."], "values": {"plasma_frequency_eV": 2.74, "rms_fermi_velocity_1e5_m_per_s": 4.75, "resistivity_times_mean_free_path_1e-16_ohm_m2": 32.6, "lowest_plasma_frequency_eV": 2.58, "highest_plasma_frequency_eV": 3.03, "resistivity_times_mean_free_path_along_best_axis_1e-16_ohm_m2": 27.0, "resistivity_times_mean_free_path_along_worst_axis_1e-16_ohm_m2": 36.4}, "structure": {"cell": {"a": 6.576, "c": 11.896}, "sites": [["Ta", "4c", 0, 0, 0], ["Ta", "16l", 0.1641, 0.6641, 0.1487], ["Ga", "4a", 0, 0, 0.25], ["Si", "8h", 0.3702, 0.8702, 0]], "relaxed_in": "r²SCAN", "starting_structure": "a guess, made by putting other elements into another crystal's structure, and relaxing or resizing it with learned potentials"}, "ground_state": {"method": "r²SCAN", "program": "dft", "energy_above_hull_meV_per_atom": 0, "magnetic_order": "none"}, "notes_on_the_results": {"notes": ["The plasma frequency is 2.58 eV in the ab plane and 3.03 along c, with a root mean square of 2.74. On their own k-mesh, these sums have 0.20 states per eV and atom at the Fermi level.", "The resistivity times λ is 36.4 × 10⁻¹⁶ Ω m² in the ab plane and 27.0 along c, with a harmonic mean of 32.6.", "The remaining notes are on the crystal's structure and ground state.", "Spin–orbit coupling takes the ground state's density of states at the Fermi level from 0.20 to 0.15 per eV per atom."]}, "run_times": {"this_property": ["r²SCAN single point with band energies, 10 runs (16 atoms, 200 k-points): from 9 s (bands at 38 k-points) to 41 s (bands at 676 k-points) on 16 vCPUs (AMD EPYC), summing to 4.7 min.", "BoltzTraP2, band interpolation and Boltzmann transport, 5 runs (16 atoms, 8 bands): from 3 s (38 irreducible k-points) to 13 s (1,352 irreducible k-points) on 4 vCPUs (AMD EPYC), summing to 31 s.", "Together these used 76 vCPU-minutes."]}}